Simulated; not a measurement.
{"series": "The cleavage of B2 NiAl on (1 1 0), with guests on Al sites, 1 in 4 cells", "what_changes": "the guest", "about": "These values are gathered from the members' own records, and the series may have further members that aren't given here. A pair of members is compared in the methods that have both. The methods disagree on it if two put it in opposite orders, each by more than any stated margin, and it's otherwise too close to tell if one is within that margin. Signs are counted likewise. A percentage is null where the mean size is within the margin. Agreement between methods doesn't show that they're right.", "quantities": [{"quantity": "the change in the relaxed work of separation, in eV for each guest", "methods_and_checks": ["The work of separation is the energy to part the crystal at a cut, per unit area, and so is the sum of the two new faces' energies. The rigid one moves the two sides apart with no atom relaxed, and the traction is its slope with the opening. The relaxed work's change for each guest is the guest's energy on the new face less that in the crystal, which is the segregation energy in Rice and Wang's theory of embrittlement. A negative one weakens the crystal. The number of guests is fixed, as in a fast fracture, and every cell is neutral. r²SCAN relaxed a member in VASP 6.6.1 (a patched build), and any other functional is a single point on its structures, strained to its own lattice but for HSE06 and r²SCAN+rVV10. Values of this sort haven't been checked against measurements."], "members": [{"member": "Mg", "r2SCAN": -0.52, "PBEsol": -0.54, "RPBE": -0.48, "r2SCAN+rVV10": -0.55}, {"member": "Si", "r2SCAN": -0.28, "PBEsol": -0.21, "RPBE": -0.28, "r2SCAN+rVV10": -0.25}, {"member": "Sc", "r2SCAN": -0.93, "PBEsol": -0.79, "RPBE": -0.76, "r2SCAN+rVV10": -0.93}, {"member": "Ti", "r2SCAN": 0.02, "PBEsol": 0.08, "RPBE": 0.05, "r2SCAN+rVV10": 0.05}, {"member": "V", "note": "A trial of moments didn't converge, so a lower magnetic state may have been missed. From either of two starts, a single point for PBEsol's value kept under half the moments of the state that it repeats, so it may be another magnetic state's. From either of two starts, a single point for RPBE's value kept under half the moments of the state that it repeats, so it may be another magnetic state's.", "r2SCAN": 0.22, "PBEsol": 0.46, "RPBE": 0.29, "r2SCAN+rVV10": 0.27}, {"member": "Cr", "r2SCAN": 0.08, "PBEsol": 0.31, "RPBE": 0.12, "r2SCAN+rVV10": 0.12}, {"member": "Fe", "note": "A trial of moments didn't converge, so a lower magnetic state may have been missed.", "r2SCAN": 0.26, "PBEsol": 0.37, "RPBE": 0.22, "r2SCAN+rVV10": 0.3}, {"member": "Ni", "r2SCAN": 0.51, "PBEsol": 0.51, "RPBE": 0.34, "r2SCAN+rVV10": 0.56}, {"member": "Cu", "r2SCAN": 0.27, "PBEsol": 0.27, "RPBE": 0.11, "r2SCAN+rVV10": 0.32}, {"member": "Zn", "r2SCAN": -0.07, "PBEsol": -0.06, "RPBE": -0.18, "r2SCAN+rVV10": -0.03}, {"member": "Ga", "r2SCAN": -0.39, "PBEsol": -0.35, "RPBE": -0.45, "r2SCAN+rVV10": -0.36}, {"member": "Ge", "r2SCAN": -0.88, "PBEsol": -0.79, "RPBE": -0.89, "r2SCAN+rVV10": -0.83}, {"member": "Zr", "r2SCAN": -1.06, "PBEsol": -0.85, "RPBE": -0.78, "r2SCAN+rVV10": -1.04}, {"member": "Nb", "r2SCAN": -0.25, "PBEsol": -0.1, "RPBE": -0.1, "r2SCAN+rVV10": -0.2}, {"member": "Mo", "note": "From either of two starts, a single point for PBEsol's value kept under half the moments of the state that it repeats, so it may be another magnetic state's. From either of two starts, a single point for RPBE's value kept under half the moments of the state that it repeats, so it may be another magnetic state's.", "r2SCAN": 0.07, "PBEsol": 0.23, "RPBE": 0.16, "r2SCAN+rVV10": 0.13}, {"member": "In", "r2SCAN": -1.34, "PBEsol": -1.2, "RPBE": -1.3, "r2SCAN+rVV10": -1.29}, {"member": "Sn", "r2SCAN": -1.7, "PBEsol": -1.54, "RPBE": -1.6, "r2SCAN+rVV10": -1.64}, {"member": "Hf", "r2SCAN": -0.63, "PBEsol": -0.52, "RPBE": -0.49, "r2SCAN+rVV10": -0.59}, {"member": "Ta", "r2SCAN": 0.02, "PBEsol": 0.11, "RPBE": 0.11, "r2SCAN+rVV10": 0.08}, {"member": "W", "r2SCAN": 0.33, "PBEsol": 0.39, "RPBE": 0.36, "r2SCAN+rVV10": 0.4}], "agreement": {"margin": 0.03, "all methods": {"on_each_member's_sign": {"agree": 17, "disagree": 0, "too_close_to_tell": 3}, "on_each_pair's_order": {"agree": 171, "disagree": 9, "too_close_to_tell": 10}}, "PBEsol against r2SCAN": {"on_each_member's_sign": {"agree": 18, "disagree": 0, "too_close_to_tell": 2}, "on_each_pair's_order": {"agree": 179, "disagree": 4, "too_close_to_tell": 7}, "mean_difference": 0.103, "mean_absolute_difference_as_percent_of_the_mean_size": 21.3, "mean_absolute_difference_in_changes_between_members_as_percent_of_their_mean_size": 13.0}, "RPBE against r2SCAN": {"on_each_member's_sign": {"agree": 18, "disagree": 0, "too_close_to_tell": 2}, "on_each_pair's_order": {"agree": 173, "disagree": 6, "too_close_to_tell": 11}, "mean_difference": 0.036, "mean_absolute_difference_as_percent_of_the_mean_size": 18.5, "mean_absolute_difference_in_changes_between_members_as_percent_of_their_mean_size": 18.2}, "r2SCAN+rVV10 against r2SCAN": {"on_each_member's_sign": {"agree": 17, "disagree": 0, "too_close_to_tell": 3}, "on_each_pair's_order": {"agree": 185, "disagree": 0, "too_close_to_tell": 5}, "mean_difference": 0.0395, "mean_absolute_difference_as_percent_of_the_mean_size": 8.6, "mean_absolute_difference_in_changes_between_members_as_percent_of_their_mean_size": 3.4}}}, {"quantity": "the change in the peak of the rigid traction, in per cent", "methods_and_checks": ["The work of separation is the energy to part the crystal at a cut, per unit area, and so is the sum of the two new faces' energies. The rigid one moves the two sides apart with no atom relaxed, and the traction is its slope with the opening. The relaxed work's change for each guest is the guest's energy on the new face less that in the crystal, which is the segregation energy in Rice and Wang's theory of embrittlement. A negative one weakens the crystal. The number of guests is fixed, as in a fast fracture, and every cell is neutral. r²SCAN relaxed a member in VASP 6.6.1 (a patched build), and any other functional is a single point on its structures, strained to its own lattice but for HSE06 and r²SCAN+rVV10. Values of this sort haven't been checked against measurements."], "members": [{"member": "Mg", "r2SCAN": -3.6, "PBEsol": -4.4, "RPBE": -4.1, "r2SCAN+rVV10": -3.3}, {"member": "Si", "r2SCAN": -0.9, "PBEsol": -0.8, "RPBE": -0.7, "r2SCAN+rVV10": -0.5}, {"member": "Sc", "r2SCAN": -7.8, "PBEsol": -5.4, "RPBE": -5.6, "r2SCAN+rVV10": -6.2}, {"member": "Ti", "r2SCAN": -0.8, "PBEsol": 0.2, "RPBE": 0.5, "r2SCAN+rVV10": -0.2}, {"member": "V", "note": "A trial of moments didn't converge, so a lower magnetic state may have been missed. From either of two starts, a single point for PBEsol's value kept under half the moments of the state that it repeats, so it may be another magnetic state's. From either of two starts, a single point for RPBE's value kept under half the moments of the state that it repeats, so it may be another magnetic state's.", "r2SCAN": 1.3, "PBEsol": 2.7, "RPBE": 2.2, "r2SCAN+rVV10": 1.8}, {"member": "Cr", "r2SCAN": -0.5, "PBEsol": 0.7, "RPBE": 0.0, "r2SCAN+rVV10": -0.1}, {"member": "Fe", "note": "A trial of moments didn't converge, so a lower magnetic state may have been missed.", "r2SCAN": 1.1, "PBEsol": 1.7, "RPBE": 1.1, "r2SCAN+rVV10": 1.6}, {"member": "Ni", "r2SCAN": 2.5, "PBEsol": 2.5, "RPBE": 2.2, "r2SCAN+rVV10": 2.9}, {"member": "Cu", "r2SCAN": 0.1, "PBEsol": 0.1, "RPBE": -0.6, "r2SCAN+rVV10": 0.6}, {"member": "Zn", "r2SCAN": -1.8, "PBEsol": -1.6, "RPBE": -2.3, "r2SCAN+rVV10": -1.3}, {"member": "Ga", "r2SCAN": -3.0, "PBEsol": -3.0, "RPBE": -3.9, "r2SCAN+rVV10": -2.2}, {"member": "Ge", "r2SCAN": -7.1, "PBEsol": -5.8, "RPBE": -6.9, "r2SCAN+rVV10": -6.4}, {"member": "Zr", "r2SCAN": -7.0, "PBEsol": -5.4, "RPBE": -5.3, "r2SCAN+rVV10": -6.3}, {"member": "Nb", "r2SCAN": -2.7, "PBEsol": -1.1, "RPBE": -0.5, "r2SCAN+rVV10": -2.1}, {"member": "Mo", "note": "From either of two starts, a single point for PBEsol's value kept under half the moments of the state that it repeats, so it may be another magnetic state's. From either of two starts, a single point for RPBE's value kept under half the moments of the state that it repeats, so it may be another magnetic state's.", "r2SCAN": -0.2, "PBEsol": 0.8, "RPBE": 1.3, "r2SCAN+rVV10": 0.4}, {"member": "In", "r2SCAN": -9.0, "PBEsol": -7.2, "RPBE": -7.9, "r2SCAN+rVV10": -7.7}, {"member": "Sn", "r2SCAN": -10.7, "PBEsol": -9.4, "RPBE": -10.4, "r2SCAN+rVV10": -9.8}, {"member": "Hf", "r2SCAN": -4.5, "PBEsol": -3.7, "RPBE": -3.6, "r2SCAN+rVV10": -2.5}, {"member": "Ta", "r2SCAN": 0.5, "PBEsol": 0.9, "RPBE": 1.7, "r2SCAN+rVV10": 1.9}, {"member": "W", "r2SCAN": 2.4, "PBEsol": 3.0, "RPBE": 3.9, "r2SCAN+rVV10": 3.0}], "agreement": {"margin": 1.0, "all methods": {"on_each_member's_sign": {"agree": 13, "disagree": 0, "too_close_to_tell": 7}, "on_each_pair's_order": {"agree": 142, "disagree": 0, "too_close_to_tell": 48}}, "PBEsol against r2SCAN": {"on_each_member's_sign": {"agree": 14, "disagree": 0, "too_close_to_tell": 6}, "on_each_pair's_order": {"agree": 152, "disagree": 0, "too_close_to_tell": 38}, "mean_difference": 0.825, "mean_absolute_difference_as_percent_of_the_mean_size": 26.8, "mean_absolute_difference_in_changes_between_members_as_percent_of_their_mean_size": 20.0}, "RPBE against r2SCAN": {"on_each_member's_sign": {"agree": 13, "disagree": 0, "too_close_to_tell": 7}, "on_each_pair's_order": {"agree": 150, "disagree": 0, "too_close_to_tell": 40}, "mean_difference": 0.64, "mean_absolute_difference_as_percent_of_the_mean_size": 27.6, "mean_absolute_difference_in_changes_between_members_as_percent_of_their_mean_size": 24.9}, "r2SCAN+rVV10 against r2SCAN": {"on_each_member's_sign": {"agree": 14, "disagree": 0, "too_close_to_tell": 6}, "on_each_pair's_order": {"agree": 158, "disagree": 0, "too_close_to_tell": 32}, "mean_difference": 0.765, "mean_absolute_difference_as_percent_of_the_mean_size": 22.7, "mean_absolute_difference_in_changes_between_members_as_percent_of_their_mean_size": 10.4}}}]}